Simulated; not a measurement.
{"formula": "Fr3TcO3", "space_group": "P2_1/m", "property": "altermagnetism and spin splitting", "method": {"name": "r²SCAN+rVV10", "program": "dft", "known_error": "Its classing of a given order agreed with a second analysis for all 137 antiferromagnets in our tests, so it is as sure as the calculated order and structure."}, "notes": ["In the calculated order, spins are opposed in all of the Tc–Tc pairs at 5.88 Å and in none at 6.01 Å. The real crystal's pattern can be another.", "The values leave out spin–orbit coupling.", "The remaining notes are on the crystal's structure and ground state.", "Nearly all the compounds of Fr from which the hull is built are copies of like elements' compounds, so a missing competing phase is likelier than usual.", "Without a U, the gap in r²SCAN+rVV10 of a compound with moments on an open d shell can be several times too narrow.", "r²SCAN+rVV10 can choose the wrong magnetic order, or give one to a crystal that really has none."], "values": {"is_altermagnet": false, "largest_spin_moment_within_a_sphere_μB": 0.88}, "structure": {"cell": {"a": 7.822, "b": 6.235, "c": 8.109, "beta": 101.48}, "sites": [["Fr", "2e", 0.0984, 0.25, 0.3003], ["Fr", "2e", 0.6291, 0.25, 0.414], ["Fr", "2e", 0.6828, 0.25, 0.9233], ["Tc", "2e", 0.1973, 0.25, 0.7819], ["O", "2e", 0.2863, 0.25, 1.0076], ["O", "2e", 0.3534, 0.25, 0.6398], ["O", "2e", 0.9627, 0.25, 0.6937]], "relaxed_in": "r²SCAN+rVV10", "starting_structure": "a guess, made by putting other elements into another crystal's structure, with its cell estimated from like compounds, by learned potentials and a fit to DFT's volumes"}, "ground_state": {"method": "r²SCAN+rVV10", "program": "dft", "energy_above_hull_meV_per_atom": 0, "magnetic_order": "antiferromagnetic"}, "notes_on_the_results": {"notes": ["It isn't an altermagnet, since a translation takes one spin's atoms to the other's, which makes the two spins' bands the same at every k-point. None of the orders that were searched is one."]}}